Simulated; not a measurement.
{"property": "how strain changes a point defect's energies", "host": "silicon", "formula": "Si", "defect": "Al on a site of Si paired with an interstitial C", "symbol": "Al_Si–C_i", "method": "Plane-wave PAW DFT, in a supercell of 256 sites with one k-point away from Γ, Gaussian smearing of 0.01 eV and no symmetry, at 0 K and without vibrations, dispersion or spin–orbit coupling. Each charge starts from its own lowest site, structure and spin, which a search of many sites, rebonded shapes and random moves had found in r²SCAN and HSE06, without strain and with an older build. HSE06 relaxed the atoms to 0.005 eV/Å without strain, and to 0.01 at each strain of the series. DD-r²SCAN and r²SCAN each moved the atoms again, without strain. Each method has its own lattice and elastic constants, and its cutoff's middle is 390 eV in HSE06, 450 eV in DD-r²SCAN and 450 eV in r²SCAN. DD-r²SCAN is a dielectric-dependent global hybrid on r²SCAN, whose 8.5% of exact exchange is the inverse of r²SCAN's optical permittivity. G₀W₀ gives only the slope of the host's gap, on r²SCAN's orbitals and lattice and among 6×6×6 k-points, and warned that its gap or screening isn't converged. Each relaxed cell was searched for lower electronic states, with an open shell's net spin held. A strained one starts from the unstrained structure and magnetic order, so another form may come lower under strain. Dipoles come from the stress less the perfect supercell's, averaged over the defect's own symmetry. Charged formation energies have Kumagai and Oba's correction, with r²SCAN's static permittivity and its slope in the strain. Their dipoles take the band edge's own slope, in place of the program's estimated offset.", "known_error": "Against measurements, and as a share of their mean size, HSE06 missed the volumes of 12 dopants in Si, Ge, GaAs and diamond by 20% on average, the pressure shifts of 16 levels in Si, Ge, GaAs and InP by 19%, and the traceless dipoles of 6 defects in Si and diamond by 26%, with every clear sign right. Most of those levels' shifts are largely the band's own. No other host was checked, and so no oxide or nitride.", "definitions": "Strain and stress are positive in tension. The conventional cell's a lies along x and its b in the plane of x and y, and tensors are listed as xx, yy, zz, yz, xz and xy. The elastic dipole is minus the formation energy's slope in the strain, with the atoms' chemical potentials fixed. The relaxation volume is that energy's slope in the pressure, where 1 Å³ is 6.24 meV/GPa. It's the crystal's change of volume at a fixed number of sites. An atom's listed neighbours are only its nearest, and may leave out bonds that are over about a tenth longer. A charged defect's values depend on where its electrons go, and have the Fermi level tied to the valence band's top unless they name the conduction band. Where a strain splits either edge, dipoles and slopes take its mean, while the series takes the highest valence state and the lowest conduction one. Under biaxial strain the crystal is a film on the named plane with a free face, and under uniaxial stress a bar along the named direction with free sides, both by linear elasticity. Slopes are for the printed orientation under each equivalent plane or direction. The series takes at each sign the one that lowers the energy most, as if the defect could turn. Each charge is oriented and turned by itself, so the difference of two charges' printed slopes needn't be a level's.", "notes": ["By the search it can also take the charge +1, at which it wasn't strained."], "host_crystal": {"space_group": "Fd-3m", "a_b_c_Å": {"HSE06": [5.439, 5.439, 5.439], "DD-r²SCAN": [5.438, 5.438, 5.438], "r²SCAN": [5.444, 5.444, 5.444]}, "volume_per_atom_Å3": {"HSE06": 20.11, "DD-r²SCAN": 20.1, "r²SCAN": 20.17}, "bulk_modulus_GPa": {"HSE06": 98, "DD-r²SCAN": 99, "r²SCAN": 97}, "elastic_constants_in_HSE06_GPa": {"C11": 169, "C12": 63, "C44": 81}, "band_gap_eV": {"HSE06": 1.14, "DD-r²SCAN": 1.13, "r²SCAN": 0.77}, "gap_under_pressure_meV_per_GPa": {"HSE06": -17.8, "DD-r²SCAN": -17.0, "r²SCAN": -17.7, "G₀W₀": -15.4}, "dipole_to_add_per_unit_charge_for_the_conduction_band_in_HSE06_eV": [-1.7, -1.7, -1.7, 0.0, 0.0, 0.0]}, "states": [{"charge": 0, "net_spin_μB": 1, "structure_in_HSE06": {"point_group_within_0.04_Å": "mm2", "in_words": "One C lies between the sites, with 2 Si at 1.81 Å and 1 Al at 1.88 Å. One Al has 1 C at 1.88 Å and 2 Si at 2.35 Å, and lies 0.72 Å from a site of Si, which in the perfect crystal has 4 neighbours at a mean 2.35 Å. The host's other largest moves are Si by 0.35 Å, Si by 0.35 Å, Si by 0.31 Å and Si by 0.31 Å. The largest moments, in μB, are 0.46 on C.", "nearest_atoms_Å": ["C 0.00 0.00 -0.94", "Al 0.00 0.00 0.94", "Si -1.24 1.24 -1.40", "Si 1.24 -1.24 -1.41", "Si 1.54 1.54 1.81", "Si -1.54 -1.54 1.81"]}, "Bader_charges_and_volumes_in_HSE06": "C -2.39 e and 20.5 Å³; Al +2.00 e and 8.0 Å³", "elastic_dipole_eV": {"HSE06": [2.8, 2.8, 15.4, 0.0, 0.0, 7.0], "DD-r²SCAN": [2.9, 2.9, 15.8, 0.0, 0.0, 7.0], "r²SCAN": [2.8, 2.8, 15.4, 0.0, 0.0, 6.8]}, "relaxation_volume_Å3": {"HSE06": 11.4, "DD-r²SCAN": 11.6, "r²SCAN": 11.6}, "slopes_of_the_formation_energy": {"meV_per_%_of_biaxial_strain": {"(0 0 1)": {"HSE06": 59, "DD-r²SCAN": 58, "r²SCAN": 58}, "(0 1 0), (1 0 0)": {"HSE06": -161, "DD-r²SCAN": -165, "r²SCAN": -162}}, "meV_per_%_of_strain_under_uniaxial_stress": {"[1 1 0]": {"HSE06": -47, "DD-r²SCAN": -47, "r²SCAN": -45}, "[1 -1 0]": {"HSE06": 102, "DD-r²SCAN": 102, "r²SCAN": 100}, "[1 0 -1], [0 1 1], [1 0 1], [0 1 -1]": {"HSE06": -75, "DD-r²SCAN": -77, "r²SCAN": -76}}}}, {"charge": -1, "net_spin_μB": 0, "structure_in_HSE06": {"point_group_within_0.04_Å": "m", "in_words": "One Al has 4 Si at 2.43 to 2.63 Å, and lies 0.36 Å from a site of Si, which in the perfect crystal has 4 neighbours at a mean 2.35 Å. One C lies between the sites, with 3 Si at 1.75 to 1.79 Å. One Si has 1 C at 1.75 Å and 2 Si at 2.31 Å, and lies 0.67 Å from a site of Si, which in the perfect crystal has 4 neighbours at a mean 2.35 Å. The host's other largest moves are Si by 0.54 Å.", "nearest_atoms_Å": ["Al -1.59 -1.59 -0.23", "Si 0.57 0.57 -0.70", "C 1.02 1.02 0.93", "Si 2.23 2.23 1.43", "Si -0.18 -0.18 1.50", "Si 2.24 -0.64 -1.76", "Si -0.64 2.24 -1.76", "Si -3.21 -0.42 -1.61", "Si -0.42 -3.21 -1.61", "Si -3.07 -3.07 1.18"]}, "Bader_charges_and_volumes_in_HSE06": "Al +1.85 e and 8.7 Å³; C -2.80 e and 20.5 Å³; Si +0.84 e and 16.0 Å³", "elastic_dipole_eV": {"HSE06": [2.3, 2.3, 17.2, 3.8, 3.8, -5.4], "DD-r²SCAN": [2.3, 2.3, 17.6, 3.9, 3.9, -5.4], "r²SCAN": [2.1, 2.1, 17.3, 3.8, 3.8, -5.4]}, "relaxation_volume_Å3": {"HSE06": 11.8, "DD-r²SCAN": 12.0, "r²SCAN": 11.9}, "relaxation_volume_with_the_Fermi_level_at_the_conduction_band_Å3": {"HSE06": 14.7, "DD-r²SCAN": 14.7, "r²SCAN": 14.7}, "slopes_of_the_formation_energy": {"meV_per_%_of_biaxial_strain": {"(0 0 1)": {"HSE06": 83, "DD-r²SCAN": 83, "r²SCAN": 85}, "(0 1 0), (1 0 0)": {"HSE06": -178, "DD-r²SCAN": -182, "r²SCAN": -178}}, "meV_per_%_of_strain_under_uniaxial_stress": {"[1 1 0]": {"HSE06": 96, "DD-r²SCAN": 97, "r²SCAN": 97}, "[1 -1 0]": {"HSE06": -19, "DD-r²SCAN": -19, "r²SCAN": -18}, "[1 0 -1], [0 1 -1]": {"HSE06": -43, "DD-r²SCAN": -44, "r²SCAN": -43}, "[0 1 1], [1 0 1]": {"HSE06": -124, "DD-r²SCAN": -126, "r²SCAN": -124}}}}], "levels": [{"transition": "(0/-1)", "above_the_valence_band_eV": {"HSE06": 0.78, "DD-r²SCAN": 0.78, "r²SCAN": 0.56}, "growth_of_its_distance_from_the_valence_band_meV_per_GPa": {"HSE06": 3, "DD-r²SCAN": 2, "r²SCAN": 2}, "growth_of_its_distance_from_the_conduction_band_meV_per_GPa": {"HSE06": -20, "DD-r²SCAN": -19, "r²SCAN": -19}}], "agreement_of_the_methods": "Each of the defect's volumes and slopes has 3 methods. Of the 15 that aren't close to zero, they agree on every sign, and their range is a median 2% of the largest size.", "series_in_HSE06": {"hydrostatic_pressure": {"volume_change_%": [-1.5, 0.0, 1.5], "pressure_GPa": [1.52, 0.0, -1.42], "band_gap_eV": [1.109, 1.136, 1.162], "charge_0": {"change_in_formation_energy_meV": [105, 0, -104], "mean_distance_from_C_to_its_2_nearest_Si_Å": [1.809, 1.815, 1.82], "mean_distance_from_Al_to_its_1_nearest_C_Å": [1.874, 1.877, 1.88]}, "charge_-1": {"change_in_formation_energy_meV": [108, 0, -109], "mean_distance_from_Al_to_its_4_nearest_Si_Å": [2.49, 2.504, 2.518], "mean_distance_from_C_to_its_3_nearest_Si_Å": [1.77, 1.773, 1.776]}, "(0/-1)_above_the_valence_band_eV": [0.785, 0.782, 0.777]}, "biaxial_strain_on_(0 0 1)_unless_another_is_named": {"strain_%": [-2.0, -1.0, 0.0, 1.0, 2.0], "stress_GPa": [-3.92, -1.9, 0.0, 1.8, 3.49], "volume_change_per_unit_strain": 1.26, "band_gap_eV": [0.89, 1.015, 1.136, 0.965, 0.799], "rise_of_the_valence_top_beyond_its_mean_slope_meV": [97, 46, 0, 86, 169], "what_spin–orbit_coupling_would_add_to_that_rise_meV": [0, 0, 0, -14, -16], "charge_0": {"plane": ["(0 0 1)", "(0 0 1)", null, "(0 1 0)", "(0 1 0)"], "change_in_formation_energy_meV": [-130, -62, 0, -165, -338], "mean_distance_from_C_to_its_2_nearest_Si_Å": [1.802, 1.808, 1.815, 1.818, 1.822], "mean_distance_from_Al_to_its_1_nearest_C_Å": [1.872, 1.874, 1.877, 1.88, 1.883]}, "charge_-1": {"plane": ["(0 0 1)", "(0 0 1)", null, "(0 1 0)", "(0 1 0)"], "change_in_formation_energy_meV": [-286, -134, 0, -270, -547], "mean_distance_from_Al_to_its_4_nearest_Si_Å": [2.482, 2.492, 2.504, 2.515, 2.524], "mean_distance_from_C_to_its_3_nearest_Si_Å": [1.767, 1.77, 1.773, 1.776, 1.78]}, "(0/-1)_above_the_valence_band_eV": [0.626, 0.709, 0.782, 0.678, 0.573]}, "uniaxial_stress_along_[1 1 0]_unless_another_is_named": {"strain_%": [-1.0, 0.0, 1.0], "stress_GPa": [-1.76, 0.0, 1.7], "volume_change_per_unit_strain": 0.59, "band_gap_eV": [1.027, 1.136, 1.048], "rise_of_the_valence_top_beyond_its_mean_slope_meV": [74, 0, 40], "what_spin–orbit_coupling_would_add_to_that_rise_meV": [-13, 0, -5], "charge_0": {"direction": ["[1 -1 0]", null, "[1 0 -1]"], "change_in_formation_energy_meV": [-104, 0, -80], "mean_distance_from_C_to_its_2_nearest_Si_Å": [1.809, 1.815, 1.817], "mean_distance_from_Al_to_its_1_nearest_C_Å": [1.876, 1.877, 1.878]}, "charge_-1": {"direction": ["[1 1 0]", null, "[0 1 1]"], "change_in_formation_energy_meV": [-173, 0, -166], "mean_distance_from_Al_to_its_4_nearest_Si_Å": [2.498, 2.504, 2.512], "mean_distance_from_C_to_its_3_nearest_Si_Å": [1.77, 1.773, 1.775]}, "(0/-1)_above_the_valence_band_eV": [0.713, 0.782, 0.696]}}, "run_times": ["HSE06 relaxation and search for lower states of the perfect supercell, in the DFT code (256 atoms): 30 s on one H200.", "HSE06 relaxation and search for lower states, in the DFT code, 2 runs (257 atoms): 37 to 38 s each on one H200.", "HSE06 relaxations and searches for lower states under strain of the perfect supercell, in the DFT code, 3 runs (256 atoms): 59 to 105 s each on one H100.", "HSE06 relaxations and searches for lower states under strain of the perfect supercell, in the DFT code, 4 runs (256 atoms): 56 to 65 s each on one H200.", "HSE06 relaxations and searches for lower states under strain, in the DFT code, 2 runs (257 atoms): 231 to 272 s each on one H200.", "DD-r²SCAN relaxation and search for lower states of the perfect supercell, in the DFT code (256 atoms): 47 s on one H200.", "DD-r²SCAN relaxation and search for lower states, in the DFT code, 2 runs (257 atoms): 47 to 54 s each on one H200.", "r²SCAN relaxation and search for lower states of the perfect supercell, in the DFT code (256 atoms): 158 s on 16 vCPUs (AMD EPYC).", "r²SCAN relaxation and search for lower states, in the DFT code, 2 runs (257 atoms): 231 to 293 s each on 16 vCPUs (Intel Xeon)."]}